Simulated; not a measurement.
{"material": "F-43m BAs(110) on R-3m SrZrN₂(10-14)", "family": "junctions of semiconductors and insulators", "design": {"substrate": "SrZrN2", "film": "BAs", "fit": 1}, "method": "One abrupt interface between two stoichiometric slabs in vacuum, at 0 K, with the film strained to the substrate. Indices are on the axes of each space group's standard setting. Each crystal was relaxed beforehand in r²SCAN+rVV10 in VASP. The learned potential PET-MAD ranked its faces and endings, and with D3 chose the arrangement, and but for magnetic metals and some other magnets set the film's thinning and inner displacements and each slab's far face, which DFT holds as they are. r²SCAN+rVV10 in our DFT code (PAW, 480 eV, dipole correction) relaxed up to 6 Å on each side of the interface, and the same atoms of each slab alone, for up to three pairs of endings. The values are those of the pair with the highest work of separation less the cost of its two cuts, which is the potential's less what the bare slabs gain in DFT. Band edges are those of the unstrained bulk crystals in HSE06, plus any spin–orbit shift from r²SCAN in VASP, lined up by the atoms' potentials in each slab's middle, and followed to the interface along any field there.", "check_against_measurements": {"summary": "The valence offsets were compared with published measurements on 103 pairs, whatever face was measured, and the conduction offsets on 40, many of them derived from measured gaps. They were 0.91 and 0.93 eV off (root mean square). Half of the valence offsets were within 0.38 eV, but 19 missed by over 1 eV, and the worst by 3.9 eV. Sorted afterwards, those with a face that is said to be made neutral by a partly filled plane, or with a warning of a field, did no better than predicting no change, and those with a gap of over 6 eV were about 1.2 eV off. The work and the dipole are unchecked. About a fifth of the library was added after this comparison: most of its magnets, ordered alloys and semimetals, every crystal of over 24 atoms, and those with Pr, Nd or a noble gas.", "properties": {"valence offset": {"bar": "missed, with a mean error in a change of 0.92 eV, against a bar of 0.35 and 1.76 for predicting no change", "least_change_taken_as_resolved": "0.95 eV"}, "conduction offset": {"bar": "missed, with a mean error in a change of 0.70 eV, against a bar of 0.35 and 1.42 for predicting no change", "least_change_taken_as_resolved": "0.95 eV"}}}, "known_limit": "Our DFT code often warns that a k-mesh, which is shifted off Γ, lacks the crystal's symmetry. For 107 bulk crystals with that warning, the HSE06 gaps were within 0.1 eV of VASP's. Its effect on the slabs is untested.", "warnings": ["Nothing tests how far the two crystals would react in time, or whether this interface could be grown. Other faces, endings or oxygen contents can give very different values."], "caution": "Some of these results are doubtful; see the notes after them.", "substrate": {"formula": "SrZrN2", "space_group": "R-3m", "lattice_lengths_A": [3.37, 3.37, 17.731], "face": "(10-14)", "cells_in_the_ending": 1, "outer_planes_before_relaxing": "SrZrN, N at 0.3 Å, SrZrN at 2.5 Å, N at 2.8 Å", "on_the_relaxed_bare_face": "each element's outermost atom lies at a depth of 0.0 Å for Sr, 0.2 Å for N and 0.4 Å for Zr", "hse06_gap_eV": 1.15, "r2scan_rvv10_gap_without_spin_orbit_coupling_eV": 0.6, "spin_orbit_coupling_included": true, "bare_ionisation_energy_eV": 3.5, "bare_electron_affinity_eV": 2.35}, "film": {"formula": "BAs", "space_group": "F-43m", "lattice_lengths_A": [4.78, 4.78, 4.78], "face": "(110)", "cells_in_the_ending": 1, "outer_planes_before_relaxing": "BAs, BAs at 1.7 Å", "on_the_relaxed_bare_face": "each element's outermost atom lies at a depth of 0.0 Å for As and 0.5 Å for B", "note": "The lattice lengths are the unstrained crystal's, and the bare levels the strained film's.", "hse06_gap_eV": 1.75, "r2scan_rvv10_gap_without_spin_orbit_coupling_eV": 1.34, "spin_orbit_coupling_included": true, "bare_ionisation_energy_eV": 5.4, "bare_electron_affinity_eV": 3.64}, "fit": "3 cells of BAs(110) on 2 of SrZrN₂(10-14), with [1-10] along [1-210], in 47.7 Å² and 164 atoms; the film is strained by −0.3% and −1.3% in the plane and +0.5% along its normal", "values": {"valence_offset_eV": -0.49, "conduction_offset_eV": 0.11, "work_of_separation_J_per_m2": 0.58, "shortest_distance_across_A": 3.06, "interface_dipole_eV": 1.41, "alignment": "between types I and II, as the two conduction edges are nearly level"}, "standard_errors": {}, "definitions": {"valence_offset_eV": "The film's valence edge less the substrate's.", "conduction_offset_eV": "The film's conduction edge less the substrate's.", "work_of_separation_J_per_m2": "The energy to part the interface into two relaxed slabs, with the film still strained.", "shortest_distance_across_A": "The shortest distance between an atom of the substrate and one of the film.", "interface_dipole_eV": "How far joining raises the film's levels against the substrate's, from where a common vacuum level puts them."}, "search": ["the learned potential PET-MAD, with D3's dispersion, relaxed 32 placings, and has a work of separation of 0.94 J/m² for this one", "SrZrN₂ ends, before relaxing and in one cell of its face, in SrZrN, N at 0.3 Å, SrZrN at 2.5 Å, N at 2.8 Å", "BAs ends, before relaxing and in one cell of its face, in BAs, BAs at 1.7 Å"], "other_endings": [], "bonding": "shortest distance across 3.06 Å (As–Sr, the film's atom first); contacts within 1.17 times their covalent radii and 0.7 Å of both atoms' shortest: As–Sr 4.2 per nm² at 3.06–3.31 Å, As–Zr 2.1 per nm² at 3.26 Å", "structure": {"cell_A": [[3.37, 0.0, 0.0], [0.0, 14.152, 0.0], [0.0, 0.0, 61.44]], "symbols": "N Sr Zr N N Sr Zr N N Sr Zr N N Sr Zr N N Sr Zr N N Sr Zr N N Sr Zr N N Sr Zr N N Sr Zr N N Sr Zr N N Sr Zr N N Sr Zr N N Sr Zr N N Sr Zr N N Sr Zr N N Sr Zr N N Sr Zr N N Sr Zr N N Sr Zr N N Sr Zr N B As B As B As B As B As B As B As B As B As B As B As B As B As B As B As B As B As B As B As B As B As B As B As B As B As B As B As B As B As B As B As B As B As B As B As B As B As B As B As B As B As B As", "substrate_atoms": 80, "positions_from_the_learned_potential_A": [[3.36, 1.75, 7.12], [1.68, 6.74, 6.9], [1.69, 3.19, 7.33], [3.36, 4.77, 7.34], [1.68, 3.31, 9.41], [0.0, 1.27, 9.57], [3.37, 4.92, 9.53], [1.68, 6.38, 9.69], [3.37, 4.93, 11.82], [1.68, 2.92, 11.98], [1.68, 6.46, 11.98], [3.37, 0.91, 12.15], [1.68, 6.54, 14.26], [3.37, 4.52, 14.42], [3.37, 0.99, 14.42], [1.68, 2.51, 14.58], [3.37, 1.07, 16.7], [1.68, 6.13, 16.86], [1.68, 2.59, 16.86], [3.37, 4.11, 17.02], [1.68, 2.67, 19.14], [3.37, 0.66, 19.3], [3.37, 4.2, 19.3], [1.68, 5.72, 19.46], [3.37, 4.28, 21.57], [1.68, 2.26, 21.73], [1.68, 5.8, 21.73], [3.37, 0.25, 21.9], [1.68, 5.88, 24.01], [3.37, 3.87, 24.17], [3.37, 0.33, 24.17], [1.68, 1.85, 24.33], [0.0, 0.39, 26.42], [1.69, 5.54, 26.62], [1.68, 1.87, 26.63], [0.0, 3.45, 26.74], [1.69, 2.01, 28.76], [3.37, 0.04, 29.29], [0.0, 3.57, 28.85], [1.69, 4.99, 29.0], [3.36, 8.83, 7.12], [1.68, 13.81, 6.9], [1.69, 10.27, 7.33], [3.36, 11.84, 7.34], [1.68, 10.39, 9.41], [0.0, 8.35, 9.57], [3.37, 12.0, 9.53], [1.68, 13.45, 9.69], [3.37, 12.01, 11.82], [1.68, 10.0, 11.98], [1.68, 13.53, 11.98], [3.37, 7.98, 12.15], [1.68, 13.61, 14.26], [3.37, 11.6, 14.42], [3.37, 8.06, 14.42], [1.68, 9.59, 14.58], [3.37, 8.14, 16.7], [1.68, 13.2, 16.86], [1.68, 9.67, 16.86], [3.37, 11.19, 17.02], [1.68, 9.75, 19.14], [3.37, 7.73, 19.3], [3.37, 11.27, 19.3], [1.68, 12.8, 19.46], [3.37, 11.35, 21.57], [1.68, 9.34, 21.73], [1.68, 12.88, 21.73], [3.37, 7.32, 21.9], [1.68, 12.96, 24.01], [3.37, 10.94, 24.17], [3.37, 7.4, 24.17], [1.68, 8.93, 24.33], [0.0, 7.47, 26.41], [1.69, 12.55, 26.63], [1.69, 8.95, 26.68], [0.0, 10.52, 26.78], [1.69, 9.04, 28.81], [0.0, 7.09, 29.47], [3.37, 10.64, 28.94], [1.69, 12.06, 29.04], [0.05, 6.62, 54.01], [1.74, 7.61, 54.54], [1.74, 3.98, 52.69], [0.06, 5.15, 52.68], [0.05, 6.34, 50.97], [1.74, 7.53, 50.98], [1.74, 8.69, 49.28], [0.05, 5.16, 49.28], [0.05, 6.34, 47.58], [1.74, 7.52, 47.58], [1.74, 8.69, 45.89], [0.05, 5.16, 45.88], [0.05, 6.34, 44.19], [1.74, 7.52, 44.19], [1.74, 3.98, 42.49], [0.05, 5.16, 42.49], [0.05, 6.34, 40.79], [1.74, 7.52, 40.79], [1.74, 8.69, 39.09], [0.05, 5.16, 39.09], [0.05, 6.34, 37.39], [1.74, 7.52, 37.39], [1.74, 8.7, 35.72], [0.05, 5.17, 35.71], [0.05, 6.35, 34.01], [1.74, 7.51, 34.0], [1.73, 8.92, 32.6], [0.06, 5.26, 32.16], [0.05, 1.9, 54.01], [1.74, 2.9, 54.54], [1.74, 13.42, 52.69], [0.06, 0.43, 52.68], [0.05, 1.62, 50.97], [1.74, 2.81, 50.98], [1.74, 3.98, 49.28], [0.05, 0.44, 49.28], [0.05, 1.62, 47.58], [1.74, 2.8, 47.58], [1.74, 3.98, 45.89], [0.05, 0.44, 45.88], [0.05, 1.62, 44.19], [1.74, 2.8, 44.19], [1.74, 13.41, 42.49], [0.05, 0.44, 42.49], [0.05, 1.62, 40.79], [1.74, 2.8, 40.79], [1.74, 3.98, 39.09], [0.05, 0.44, 39.09], [0.05, 1.62, 37.39], [1.74, 2.8, 37.39], [1.74, 4.0, 35.73], [0.06, 0.45, 35.7], [0.06, 1.67, 34.03], [1.74, 2.83, 34.0], [1.75, 4.27, 32.63], [0.06, 0.54, 32.25], [0.05, 11.34, 54.01], [1.74, 12.33, 54.54], [1.74, 8.7, 52.69], [0.06, 9.87, 52.68], [0.05, 11.06, 50.97], [1.74, 12.25, 50.98], [1.74, 13.41, 49.28], [0.05, 9.88, 49.28], [0.05, 11.05, 47.58], [1.74, 12.24, 47.58], [1.74, 13.41, 45.89], [0.05, 9.88, 45.88], [0.05, 11.05, 44.19], [1.74, 12.24, 44.19], [1.74, 8.69, 42.49], [0.05, 9.88, 42.49], [0.05, 11.05, 40.79], [1.74, 12.24, 40.79], [1.74, 13.41, 39.09], [0.05, 9.88, 39.09], [0.05, 11.05, 37.39], [1.74, 12.24, 37.39], [1.74, 13.41, 35.7], [0.05, 9.88, 35.69], [0.05, 11.03, 33.96], [1.74, 12.19, 33.97], [1.74, 13.66, 32.67], [0.05, 9.91, 32.08]], "relaxed_positions_A": [[3.36, 1.75, 7.12], [1.68, 6.74, 6.9], [1.69, 3.19, 7.33], [3.36, 4.77, 7.34], [1.68, 3.31, 9.41], [0.0, 1.27, 9.57], [3.37, 4.92, 9.53], [1.68, 6.38, 9.69], [3.37, 4.93, 11.82], [1.68, 2.92, 11.98], [1.68, 6.46, 11.98], [3.37, 0.91, 12.15], [1.68, 6.54, 14.26], [3.37, 4.52, 14.42], [3.37, 0.99, 14.42], [1.68, 2.51, 14.58], [3.37, 1.07, 16.7], [1.68, 6.13, 16.86], [1.68, 2.59, 16.86], [3.37, 4.11, 17.02], [1.68, 2.67, 19.14], [3.37, 0.66, 19.3], [3.37, 4.2, 19.3], [1.68, 5.72, 19.46], [3.37, 4.28, 21.57], [1.68, 2.26, 21.73], [1.68, 5.8, 21.73], [3.37, 0.25, 21.9], [1.68, 5.88, 24.01], [3.37, 3.87, 24.17], [3.37, 0.33, 24.17], [1.68, 1.85, 24.33], [0.0, 0.4, 26.44], [1.69, 5.53, 26.61], [1.69, 1.87, 26.61], [0.0, 3.47, 26.74], [1.69, 2.01, 28.77], [3.37, 0.06, 29.24], [0.0, 3.56, 28.82], [1.69, 4.99, 29.04], [3.36, 8.83, 7.12], [1.68, 13.81, 6.9], [1.69, 10.27, 7.33], [3.36, 11.84, 7.34], [1.68, 10.39, 9.41], [0.0, 8.35, 9.57], [3.37, 12.0, 9.53], [1.68, 13.45, 9.69], [3.37, 12.01, 11.82], [1.68, 10.0, 11.98], [1.68, 13.53, 11.98], [3.37, 7.98, 12.15], [1.68, 13.61, 14.26], [3.37, 11.6, 14.42], [3.37, 8.06, 14.42], [1.68, 9.59, 14.58], [3.37, 8.14, 16.7], [1.68, 13.2, 16.86], [1.68, 9.67, 16.86], [3.37, 11.19, 17.02], [1.68, 9.75, 19.14], [3.37, 7.73, 19.3], [3.37, 11.27, 19.3], [1.68, 12.8, 19.46], [3.37, 11.35, 21.57], [1.68, 9.34, 21.73], [1.68, 12.88, 21.73], [3.37, 7.32, 21.9], [1.68, 12.96, 24.01], [3.37, 10.94, 24.17], [3.37, 7.4, 24.17], [1.68, 8.93, 24.33], [0.0, 7.49, 26.46], [1.69, 12.57, 26.61], [1.69, 8.95, 26.66], [0.0, 10.54, 26.79], [1.69, 9.07, 28.84], [0.01, 7.12, 29.38], [3.37, 10.65, 28.91], [1.69, 12.09, 29.06], [0.04, 6.61, 54.03], [1.73, 7.6, 54.57], [1.73, 3.97, 52.72], [0.05, 5.14, 52.7], [0.04, 6.33, 50.99], [1.73, 7.52, 51.01], [1.73, 8.68, 49.31], [0.05, 5.15, 49.31], [0.05, 6.32, 47.61], [1.73, 7.51, 47.61], [1.73, 8.68, 45.91], [0.05, 5.15, 45.91], [0.05, 6.32, 44.21], [1.73, 7.51, 44.21], [1.73, 3.96, 42.51], [0.05, 5.15, 42.51], [0.05, 6.32, 40.81], [1.73, 7.51, 40.81], [1.73, 8.68, 39.11], [0.05, 5.15, 39.11], [0.05, 6.32, 37.41], [1.73, 7.51, 37.41], [1.73, 8.69, 35.74], [0.05, 5.16, 35.72], [0.04, 6.34, 34.04], [1.73, 7.51, 34.03], [1.73, 8.93, 32.62], [0.05, 5.31, 32.14], [0.04, 1.89, 54.03], [1.73, 2.88, 54.57], [1.73, 13.41, 52.72], [0.05, 0.42, 52.7], [0.04, 1.61, 50.99], [1.73, 2.8, 51.01], [1.73, 3.96, 49.31], [0.05, 0.43, 49.31], [0.05, 1.61, 47.61], [1.73, 2.79, 47.61], [1.73, 3.96, 45.91], [0.05, 0.43, 45.91], [0.05, 1.61, 44.21], [1.73, 2.79, 44.21], [1.73, 13.4, 42.51], [0.05, 0.43, 42.51], [0.05, 1.61, 40.81], [1.73, 2.79, 40.81], [1.73, 3.96, 39.11], [0.05, 0.43, 39.11], [0.05, 1.61, 37.41], [1.73, 2.79, 37.41], [1.73, 3.99, 35.74], [0.05, 0.44, 35.7], [0.05, 1.66, 34.03], [1.73, 2.83, 34.02], [1.73, 4.3, 32.64], [0.05, 0.52, 32.27], [0.04, 11.32, 54.03], [1.73, 12.32, 54.57], [1.73, 8.69, 52.72], [0.05, 9.85, 52.7], [0.04, 11.05, 50.99], [1.73, 12.23, 51.01], [1.73, 13.4, 49.31], [0.05, 9.87, 49.31], [0.05, 11.04, 47.61], [1.73, 12.22, 47.61], [1.73, 13.4, 45.91], [0.05, 9.87, 45.91], [0.05, 11.04, 44.21], [1.73, 12.22, 44.21], [1.73, 8.68, 42.51], [0.05, 9.87, 42.51], [0.05, 11.04, 40.81], [1.73, 12.22, 40.81], [1.73, 13.4, 39.11], [0.05, 9.87, 39.11], [0.05, 11.04, 37.41], [1.73, 12.22, 37.41], [1.73, 13.4, 35.71], [0.05, 9.86, 35.7], [0.05, 11.0, 33.98], [1.73, 12.17, 34.0], [1.73, 13.65, 32.69], [0.04, 9.92, 32.08]], "largest_force_eV_per_A": 0.026}, "notes_on_the_results": {"warnings": ["The joined cell has next to no gap in r²SCAN, so the offsets depend on how the states there are filled."]}, "run_times": ["structure search with the learned potential PET-MAD and D3 (164 atoms): 481 s on 16 vCPUs (AMD EPYC).", "r²SCAN+rVV10 potentials and edges of a bulk crystal in our DFT code, 2 runs (2 to 4 atoms): 4 to 5 s each on 16 vCPUs (AMD EPYC).", "HSE06 band edges of a bulk crystal in our DFT code, 2 runs (2 to 4 atoms): 8 to 13 s each on 16 vCPUs (AMD EPYC, Intel Xeon).", "r²SCAN+rVV10 relaxation of a slab in our DFT code, 3 runs (80 to 164 atoms): 132 to 1,997 s each on 16 vCPUs (AMD EPYC, Intel Xeon).", "r²SCAN+rVV10 single point of a slab in our DFT code, 3 runs (80 to 164 atoms): 44 to 268 s each on 16 vCPUs (AMD EPYC, Intel Xeon)."]}